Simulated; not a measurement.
{"material": "P6₃/mmc C(0001) on I4/mmm Bi₂O₂Se(112)", "family": "metals on semiconductors and insulators", "design": {"substrate": "Bi2O2Se", "film": "C P6_3/mmc", "fit": 1}, "method": "One abrupt interface between two stoichiometric slabs in vacuum, at 0 K, with the film strained to the substrate. Indices are on the axes of each space group's standard setting. Each crystal was relaxed beforehand in r²SCAN+rVV10 in VASP. The learned potential PET-MAD ranked its faces and endings, and with D3 chose the arrangement, and but for magnetic metals and some other magnets set the film's thinning and inner displacements and each slab's far face, which DFT holds as they are. r²SCAN+rVV10 in our DFT code (PAW, 480 eV, dipole correction) relaxed up to 6 Å on each side of the interface, and the same atoms of each slab alone, for up to three pairs of endings. The values are those of the pair with the highest work of separation less the cost of its two cuts, which is the potential's less what the bare slabs gain in DFT. Band edges are those of the unstrained bulk crystals in HSE06, plus any spin–orbit shift, lined up by the atoms' potentials in each slab's middle, and followed to the interface along any field there. The spin–orbit shifts of Bi₂O₂Se are HSE06's own, on that build. They're how far the whole zone's edges move, against the mean potential, when the coupling is turned on.", "check_against_measurements": {"summary": "The barriers were compared with published measurements on 249 pairs, whatever face was measured and with a pair's two barriers related by its measured gap, and were 0.45 eV off for electrons and 0.53 for holes (root mean square), with the largest misses on wide gaps. Their differences between two substrates under one metal beat predicting none, though for electrons only narrowly without the gaps of over 5 eV, but those between two metals on one substrate didn't: they were 0.44 eV off against 0.38, though 70% of those measured at 0.2 eV or more had the right sign. The works were compared with those of 62 pairs, mostly from liquid drops on ceramics or glass and then raised by 28% (the median by which the solid metals' calculated surface energies exceed their liquids' measured surface tensions), and were 0.76 J/m² too high on average, most of all on nitrides, SiC and diamond, and their differences were worse than predicting none (1.04 against 0.54 J/m²). The dipole is unchecked. Where two metals' barriers were calculated to differ by 0.65 eV or more, the measured difference was typically a third of that, so a ranking of metals is the calculation's, and may not hold in real contacts. The 25 electron barriers that were calculated at 0.6 eV or less, with 1.5 eV or more for holes, were 0.5 eV too low on average. About a fifth of the library was added after this comparison: most of its magnets, ordered alloys and semimetals, every crystal of over 24 atoms, and those with Pr, Nd or a noble gas. Eleven electron barriers with those metals, seven of them Cr's, were then 0.77 eV off, or 0.43 without Cr on BN, which was 2.2 eV too low. Three more were stopped unfinished.", "properties": {"electron barrier": {"bar": "missed, with an error in a change of substrate of 0.63 eV, against a bar of 0.40 and 1.31 for predicting no change", "least_change_taken_as_resolved": "0.65 eV"}, "hole barrier": {"bar": "missed, with an error in a change of substrate of 0.80 eV, against a bar of 0.40 and 1.71 for predicting no change", "least_change_taken_as_resolved": "0.8 eV"}}, "failed": {"a barrier's change between two metals on one substrate": "an error of 0.44 eV, against a bar of 0.40 and 0.38 for predicting no change", "work of separation": "an error in a change of 1.04 J/m², against a bar of 0.45 and 0.54 for predicting no change"}}, "known_limit": "Against measurements of liquid metals on crystals with a gap, this method's works of separation did worse than predicting no change. They are those of ideal, clean faces, and can be many times the measured ones, above all on diamond, SiC and nitrides. Our DFT code often warns that a k-mesh, which is shifted off Γ, lacks the crystal's symmetry. For 107 bulk crystals with that warning, the HSE06 gaps were within 0.1 eV of VASP's. Its effect on the slabs is untested.", "warnings": ["Nothing tests how far the two crystals would react in time, or whether this interface could be grown. Other faces, endings or oxygen contents can give very different values."], "caution": "Some of these results are doubtful; see the notes after them.", "substrate": {"formula": "Bi2O2Se", "space_group": "I4/mmm", "lattice_lengths_A": [3.884, 3.884, 12.224], "face": "(112)", "cells_in_the_ending": 1, "outer_planes_before_relaxing": "Bi, O₂Se at 0.7 Å, Bi at 1.5 Å, Bi at 2.5 Å", "on_the_relaxed_bare_face": "each element's outermost atom lies at a depth of 0.0 Å for Bi, 0.3 Å for O and 0.4 Å for Se", "hse06_gap_eV": 0.86, "r2scan_rvv10_gap_without_spin_orbit_coupling_eV": 0.85, "spin_orbit_coupling_included": true, "bare_ionisation_energy_eV": 5.27, "bare_electron_affinity_eV": 4.41}, "film": {"formula": "C", "space_group": "P6_3/mmc", "lattice_lengths_A": [2.456, 2.456, 6.64], "face": "(0001)", "cells_in_the_ending": 1, "outer_planes_before_relaxing": "C₂, C₂ at 3.3 Å", "note": "The lattice lengths are the unstrained crystal's, and the bare levels the strained film's.", "bare_work_function_eV": 4.33}, "fit": "14 cells of C(0001) on 2 of Bi₂O₂Se(112), with [5-4-10] along [11-1], in 73.6 Å² and 202 atoms; the film is strained by +3.1% and −2.4% in the plane and +0.2% along its normal", "values": {"electron_barrier_eV": 0.29, "hole_barrier_eV": 0.57, "work_of_separation_J_per_m2": 0.35, "shortest_distance_across_A": 3.29, "interface_dipole_eV": -0.37}, "standard_errors": {}, "definitions": {"electron_barrier_eV": "The substrate's conduction edge less the Fermi level.", "hole_barrier_eV": "The Fermi level less the substrate's valence edge.", "work_of_separation_J_per_m2": "The energy to part the interface into two relaxed slabs, with the film still strained.", "shortest_distance_across_A": "The shortest distance between an atom of the substrate and one of the film.", "interface_dipole_eV": "How far joining raises the film's levels against the substrate's, from where a common vacuum level puts them."}, "search": ["the learned potential PET-MAD, with D3's dispersion, relaxed 32 placings, and has a work of separation of 0.28 J/m² for this one", "Bi₂O₂Se ends, before relaxing and in one cell of its face, in Bi, O₂Se at 0.7 Å, Bi at 1.5 Å, Bi at 2.5 Å", "C ends, before relaxing and in one cell of its face, in C₂, C₂ at 3.3 Å"], "other_endings": [], "bonding": "shortest distance across 3.29 Å (C–Bi, the film's atom first); contacts within 1.17 times their covalent radii and 0.7 Å of both atoms' shortest: none", "structure": {"cell_A": [[0.0, 6.701, 0.0], [-10.987, 0.0, 0.0], [0.0, 0.0, 48.0]], "symbols": "Bi O O Se Bi Bi O O Se Bi Bi O O Se Bi Bi O O Se Bi Bi O O Se Bi Bi O O Se Bi Bi O O Se Bi Bi O O Se Bi Bi O O Se Bi Bi O O Se Bi Bi O O Se Bi Bi O O Se Bi Bi O O Se Bi Bi O O Se Bi Bi O O Se Bi Bi O O Se Bi Bi O O Se Bi Bi O O Se Bi C C C C C C C C C C C C C C C C C C C C C C C C C C C C C C C C C C C C C C C C C C C C C C C C C C C C C C C C C C C C C C C C C C C C C C C C C C C C C C C C C C C C C C C C C C C C C C C C C C C C C C C C C C C C C C C C", "substrate_atoms": 90, "positions_from_the_learned_potential_A": [[-2.75, 0.8, 6.95], [-1.44, 5.79, 7.29], [-4.06, 5.79, 7.29], [-0.01, 2.23, 7.32], [-2.75, 4.15, 7.93], [-0.0, 6.31, 8.88], [-4.1, 4.52, 9.7], [-1.4, 4.52, 9.7], [-2.75, 1.18, 9.68], [-10.99, 2.85, 10.38], [-2.75, 5.12, 11.48], [-1.37, 3.41, 12.21], [-4.12, 3.41, 12.21], [-0.0, 0.05, 12.21], [-2.75, 1.69, 12.95], [-0.0, 3.99, 13.98], [-4.12, 2.28, 14.72], [-1.37, 2.28, 14.72], [-2.75, 5.63, 14.72], [-0.0, 0.57, 15.45], [-2.75, 2.87, 16.49], [-1.37, 1.15, 17.22], [-4.12, 1.15, 17.22], [-0.0, 4.5, 17.22], [-2.75, 6.14, 17.96], [-0.0, 1.74, 18.99], [-4.12, 0.03, 19.73], [-1.37, 0.03, 19.73], [-2.75, 3.38, 19.73], [0.0, 5.01, 20.46], [-2.75, 0.61, 21.5], [-1.37, 5.6, 22.23], [-4.12, 5.6, 22.23], [0.0, 2.25, 22.23], [-2.74, 3.93, 22.93], [-10.98, 6.17, 24.1], [-4.1, 4.49, 24.76], [-1.39, 4.49, 24.76], [-2.74, 1.1, 24.71], [-10.99, 2.73, 25.54], [-2.75, 4.83, 26.53], [-1.43, 3.19, 27.16], [-4.05, 3.18, 27.16], [-5.49, 0.05, 27.12], [-2.74, 1.46, 27.44], [-8.24, 0.8, 6.95], [-6.93, 5.79, 7.29], [-9.55, 5.79, 7.29], [-5.5, 2.23, 7.32], [-8.24, 4.15, 7.93], [-5.5, 6.31, 8.88], [-9.59, 4.52, 9.7], [-6.89, 4.52, 9.7], [-8.24, 1.18, 9.68], [-5.49, 2.85, 10.38], [-8.24, 5.12, 11.48], [-6.87, 3.41, 12.21], [-9.61, 3.41, 12.21], [-5.49, 0.05, 12.21], [-8.24, 1.69, 12.95], [-5.49, 3.99, 13.98], [-9.61, 2.28, 14.72], [-6.87, 2.28, 14.72], [-8.24, 5.63, 14.72], [-5.49, 0.57, 15.45], [-8.24, 2.87, 16.49], [-6.87, 1.15, 17.22], [-9.61, 1.15, 17.22], [-5.49, 4.5, 17.22], [-8.24, 6.14, 17.96], [-5.49, 1.74, 18.99], [-9.61, 0.03, 19.73], [-6.87, 0.03, 19.73], [-8.24, 3.38, 19.73], [-5.49, 5.01, 20.46], [-8.24, 0.61, 21.5], [-6.87, 5.6, 22.23], [-9.61, 5.6, 22.23], [-5.49, 2.25, 22.23], [-8.24, 3.93, 22.93], [-5.49, 6.17, 24.1], [-9.59, 4.49, 24.76], [-6.89, 4.49, 24.75], [-8.24, 1.11, 24.71], [-5.49, 2.72, 25.55], [-8.23, 4.84, 26.53], [-6.93, 3.19, 27.16], [-9.56, 3.2, 27.15], [-10.97, 0.03, 27.11], [-8.25, 1.47, 27.43], [-10.81, 6.67, 41.05], [-0.08, 1.39, 41.05], [-10.86, 0.03, 37.51], [-1.18, 0.51, 37.51], [-10.83, 6.69, 34.05], [-0.11, 1.42, 34.05], [-10.91, 0.05, 30.59], [-1.23, 0.54, 30.57], [-1.4, 1.88, 41.05], [-1.65, 3.31, 41.05], [-1.44, 1.94, 37.51], [-2.75, 2.43, 37.51], [-1.42, 1.91, 34.04], [-1.68, 3.34, 34.03], [-1.49, 1.97, 30.56], [-2.81, 2.45, 30.56], [-0.61, 4.27, 41.05], [-0.87, 5.7, 41.05], [-0.65, 4.34, 37.51], [-1.97, 4.82, 37.51], [-0.63, 4.3, 34.03], [-0.89, 5.73, 34.04], [-0.71, 4.36, 30.55], [-2.02, 4.84, 30.54], [-3.75, 1.4, 41.05], [-4.01, 2.83, 41.05], [-3.79, 1.46, 37.51], [-5.11, 1.95, 37.51], [-3.77, 1.43, 34.04], [-4.03, 2.86, 34.04], [-3.85, 1.49, 30.57], [-5.16, 1.98, 30.58], [-2.97, 3.79, 41.05], [-3.22, 5.22, 41.05], [-3.01, 3.86, 37.51], [-4.32, 4.34, 37.51], [-2.99, 3.82, 34.03], [-3.25, 5.25, 34.04], [-3.06, 3.88, 30.55], [-4.38, 4.37, 30.56], [-2.18, 6.19, 41.05], [-2.44, 0.92, 41.05], [-2.22, 6.25, 37.51], [-3.54, 0.04, 37.51], [-2.2, 6.21, 34.04], [-2.46, 0.95, 34.03], [-2.28, 6.27, 30.55], [-3.59, 0.06, 30.56], [-6.1, 0.92, 41.05], [-6.36, 2.35, 41.05], [-6.15, 0.99, 37.51], [-7.46, 1.47, 37.51], [-6.13, 0.95, 34.05], [-6.39, 2.38, 34.04], [-6.2, 1.01, 30.6], [-7.51, 1.49, 30.62], [-5.32, 3.32, 41.05], [-5.58, 4.74, 41.05], [-5.36, 3.38, 37.51], [-6.68, 3.86, 37.51], [-5.34, 3.34, 34.04], [-5.6, 4.77, 34.05], [-5.42, 3.4, 30.58], [-6.73, 3.89, 30.6], [-4.54, 5.71, 41.05], [-4.79, 0.44, 41.05], [-4.58, 5.77, 37.51], [-5.89, 6.26, 37.51], [-4.56, 5.74, 34.04], [-4.81, 0.47, 34.04], [-4.63, 5.79, 30.58], [-5.94, 6.28, 30.6], [-8.46, 0.44, 41.05], [-8.72, 1.87, 41.05], [-8.5, 0.51, 37.51], [-9.82, 0.99, 37.51], [-8.48, 0.47, 34.05], [-8.74, 1.9, 34.05], [-8.56, 0.53, 30.62], [-9.87, 1.02, 30.61], [-7.67, 2.84, 41.05], [-7.93, 4.27, 41.05], [-7.72, 2.9, 37.51], [-9.03, 3.39, 37.51], [-7.7, 2.87, 34.05], [-7.95, 4.3, 34.05], [-7.77, 2.93, 30.61], [-9.08, 3.41, 30.6], [-6.89, 5.23, 41.05], [-7.15, 6.66, 41.05], [-6.93, 5.29, 37.51], [-8.25, 5.78, 37.51], [-6.91, 5.26, 34.05], [-7.17, 6.69, 34.05], [-6.98, 5.32, 30.6], [-8.3, 5.8, 30.61], [-10.03, 2.36, 41.05], [-10.29, 3.79, 41.05], [-10.07, 2.42, 37.51], [-0.4, 2.91, 37.51], [-10.05, 2.39, 34.04], [-10.31, 3.82, 34.04], [-10.13, 2.45, 30.59], [-0.45, 2.93, 30.56], [-9.24, 4.75, 41.05], [-9.5, 6.18, 41.05], [-9.29, 4.82, 37.51], [-10.6, 5.3, 37.51], [-9.27, 4.78, 34.05], [-9.52, 6.21, 34.05], [-9.34, 4.84, 30.59], [-10.65, 5.32, 30.58]], "relaxed_positions_A": [[-2.75, 0.8, 6.95], [-1.44, 5.79, 7.29], [-4.06, 5.79, 7.29], [-0.01, 2.23, 7.32], [-2.75, 4.15, 7.93], [-0.0, 6.31, 8.88], [-4.1, 4.52, 9.7], [-1.4, 4.52, 9.7], [-2.75, 1.18, 9.68], [-10.99, 2.85, 10.38], [-2.75, 5.12, 11.48], [-1.37, 3.41, 12.21], [-4.12, 3.41, 12.21], [0.0, 0.05, 12.21], [-2.75, 1.69, 12.95], [0.0, 3.99, 13.98], [-4.12, 2.28, 14.72], [-1.37, 2.28, 14.72], [-2.75, 5.63, 14.72], [0.0, 0.57, 15.45], [-2.75, 2.87, 16.49], [-1.37, 1.15, 17.22], [-4.12, 1.15, 17.22], [0.0, 4.5, 17.22], [-2.75, 6.14, 17.96], [0.0, 1.74, 18.99], [-4.12, 0.03, 19.73], [-1.37, 0.03, 19.73], [-2.75, 3.38, 19.73], [0.0, 5.01, 20.46], [-2.75, 0.61, 21.5], [-1.37, 5.6, 22.23], [-4.12, 5.6, 22.23], [0.0, 2.25, 22.23], [-2.75, 3.94, 22.94], [-10.99, 6.17, 24.1], [-4.09, 4.49, 24.76], [-1.4, 4.5, 24.76], [-2.74, 1.1, 24.75], [-10.99, 2.74, 25.56], [-2.75, 4.86, 26.53], [-1.44, 3.21, 27.17], [-4.05, 3.2, 27.18], [-5.5, 0.06, 27.14], [-2.75, 1.49, 27.47], [-8.24, 0.8, 6.95], [-6.93, 5.79, 7.29], [-9.55, 5.79, 7.29], [-5.5, 2.23, 7.32], [-8.24, 4.15, 7.93], [-5.5, 6.31, 8.88], [-9.59, 4.52, 9.7], [-6.89, 4.52, 9.7], [-8.24, 1.18, 9.68], [-5.49, 2.85, 10.38], [-8.24, 5.12, 11.48], [-6.87, 3.41, 12.21], [-9.61, 3.41, 12.21], [-5.49, 0.05, 12.21], [-8.24, 1.69, 12.95], [-5.49, 3.99, 13.98], [-9.61, 2.28, 14.72], [-6.87, 2.28, 14.72], [-8.24, 5.63, 14.72], [-5.49, 0.57, 15.45], [-8.24, 2.87, 16.49], [-6.87, 1.15, 17.22], [-9.61, 1.15, 17.22], [-5.49, 4.5, 17.22], [-8.24, 6.14, 17.96], [-5.49, 1.74, 18.99], [-9.61, 0.03, 19.73], [-6.87, 0.03, 19.73], [-8.24, 3.38, 19.73], [-5.49, 5.01, 20.46], [-8.24, 0.61, 21.5], [-6.87, 5.6, 22.23], [-9.61, 5.6, 22.23], [-5.49, 2.25, 22.23], [-8.24, 3.94, 22.94], [-5.49, 6.17, 24.1], [-9.59, 4.49, 24.76], [-6.89, 4.49, 24.76], [-8.24, 1.11, 24.75], [-5.49, 2.73, 25.57], [-8.24, 4.87, 26.52], [-6.93, 3.22, 27.17], [-9.56, 3.22, 27.16], [-10.99, 0.05, 27.13], [-8.25, 1.51, 27.47], [-10.85, 6.69, 40.85], [-0.12, 1.42, 40.85], [-10.89, 0.05, 37.32], [-1.22, 0.54, 37.32], [-10.84, 6.71, 34.0], [-0.11, 1.44, 34.0], [-10.9, 0.06, 30.64], [-1.23, 0.54, 30.62], [-1.43, 1.9, 40.85], [-1.69, 3.33, 40.85], [-1.48, 1.97, 37.32], [-2.79, 2.45, 37.32], [-1.42, 1.93, 33.99], [-1.68, 3.35, 33.99], [-1.48, 1.97, 30.62], [-2.8, 2.46, 30.61], [-0.65, 4.3, 40.85], [-0.9, 5.73, 40.85], [-0.69, 4.36, 37.32], [-2.0, 4.85, 37.32], [-0.63, 4.32, 33.99], [-0.89, 5.74, 33.99], [-0.7, 4.37, 30.6], [-2.01, 4.85, 30.59], [-3.79, 1.42, 40.85], [-4.04, 2.85, 40.85], [-3.83, 1.49, 37.32], [-5.14, 1.97, 37.32], [-3.78, 1.44, 33.99], [-4.03, 2.87, 33.99], [-3.84, 1.49, 30.63], [-5.15, 1.98, 30.64], [-3.0, 3.82, 40.85], [-3.26, 5.25, 40.85], [-3.04, 3.88, 37.32], [-4.36, 4.37, 37.32], [-2.99, 3.84, 33.99], [-3.25, 5.27, 33.99], [-3.06, 3.89, 30.6], [-4.37, 4.38, 30.62], [-2.22, 6.21, 40.85], [-2.47, 0.94, 40.85], [-2.26, 6.27, 37.32], [-3.57, 0.06, 37.32], [-2.21, 6.23, 33.99], [-2.46, 0.96, 33.99], [-2.27, 6.28, 30.61], [-3.59, 0.06, 30.63], [-6.14, 0.95, 40.85], [-6.4, 2.38, 40.85], [-6.18, 1.01, 37.32], [-7.5, 1.5, 37.32], [-6.13, 0.97, 34.01], [-6.39, 2.39, 34.01], [-6.2, 1.02, 30.67], [-7.51, 1.5, 30.68], [-5.36, 3.34, 40.85], [-5.61, 4.77, 40.85], [-5.4, 3.4, 37.32], [-6.71, 3.89, 37.32], [-5.35, 3.36, 34.0], [-5.6, 4.79, 34.01], [-5.41, 3.41, 30.64], [-6.72, 3.9, 30.65], [-4.57, 5.73, 40.85], [-4.83, 0.46, 40.85], [-4.61, 5.8, 37.32], [-5.93, 6.28, 37.32], [-4.56, 5.75, 34.0], [-4.82, 0.48, 34.0], [-4.63, 5.8, 30.63], [-5.94, 6.29, 30.66], [-8.5, 0.47, 40.85], [-8.75, 1.9, 40.85], [-8.54, 0.53, 37.32], [-9.85, 1.02, 37.32], [-8.48, 0.49, 34.01], [-8.74, 1.92, 34.01], [-8.55, 0.53, 30.68], [-9.86, 1.02, 30.66], [-7.71, 2.86, 40.85], [-7.97, 4.29, 40.85], [-7.75, 2.92, 37.32], [-9.07, 3.41, 37.32], [-7.7, 2.88, 34.02], [-7.96, 4.31, 34.01], [-7.76, 2.93, 30.67], [-9.08, 3.42, 30.65], [-6.93, 5.25, 40.85], [-7.18, 6.68, 40.85], [-6.97, 5.32, 37.32], [-8.28, 5.8, 37.32], [-6.91, 5.27, 34.01], [-7.17, 6.7, 34.01], [-6.98, 5.32, 30.66], [-8.29, 5.81, 30.66], [-10.07, 2.38, 40.85], [-10.32, 3.81, 40.85], [-10.11, 2.45, 37.32], [-0.43, 2.93, 37.32], [-10.05, 2.4, 34.0], [-10.31, 3.83, 34.0], [-10.12, 2.45, 30.64], [-0.44, 2.94, 30.61], [-9.28, 4.78, 40.85], [-9.54, 6.2, 40.85], [-9.32, 4.84, 37.32], [-10.64, 5.32, 37.32], [-9.27, 4.8, 34.01], [-9.53, 6.22, 34.01], [-9.33, 4.84, 30.64], [-10.65, 5.33, 30.63]], "largest_force_eV_per_A": 0.103}, "notes_on_the_results": {"warnings": ["C has few states at its Fermi level, which its faces, strain or doping can therefore move, and it's calculated without spin–orbit coupling.", "The comparison with measurements had no search of the whole zone, and took every spin–orbit shift from r²SCAN, so it doesn't test how the edges of Bi₂O₂Se are found here."]}, "run_times": ["structure search with the learned potential PET-MAD and D3 (202 atoms): 581 s on 16 vCPUs (Intel Xeon).", "r²SCAN+rVV10 potentials and edges of a bulk crystal in our DFT code (5 atoms): 5 s on 16 vCPUs (AMD EPYC).", "HSE06 band edges of a bulk crystal in our DFT code (5 atoms): 6 s on 16 vCPUs (AMD EPYC).", "r²SCAN+rVV10 relaxation of a slab in our DFT code, 3 runs (90 to 202 atoms): 111 to 950 s each on 16 vCPUs (AMD EPYC).", "r²SCAN+rVV10 single point of a slab in our DFT code, 2 runs (90 to 202 atoms): 416 to 520 s each on 60 vCPUs (AMD EPYC, Intel Xeon).", "r²SCAN+rVV10 single point of a slab in our DFT code (112 atoms): 119 s on 16 vCPUs (AMD EPYC).", "HSE06 band edges of Bi₂O₂Se, at listed points and over the zone, in our DFT code (5 atoms): 14 s on 16 vCPUs (AMD EPYC).", "HSE06 band edges of Bi₂O₂Se over the zone, without and with spin–orbit coupling, each started from r²SCAN, in our DFT code (5 atoms): 34 s on 16 vCPUs (Intel Xeon)."]}